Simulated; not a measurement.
{"material": "P2₁/c La₂Si₂O₇(011) on P-1 HfZrO₄(001) [baddeleyite (001)]", "family": "junctions of semiconductors and insulators", "design": {"substrate": "HfZrO4", "film": "La2Si2O7", "fit": 1}, "method": "One abrupt interface between two stoichiometric slabs in vacuum, at 0 K, with the film strained to the substrate. Indices are on the axes of each space group's standard setting. Each crystal was relaxed beforehand in r²SCAN+rVV10 in VASP. The learned potential PET-MAD ranked its faces and endings, and with D3 chose the arrangement, and but for magnetic metals and some other magnets set the film's thinning and inner displacements and each slab's far face, which DFT holds as they are. r²SCAN+rVV10 in our DFT code (PAW, 480 eV, dipole correction) relaxed up to 6 Å on each side of the interface, and the same atoms of each slab alone, for up to three pairs of endings. The values are those of the pair with the highest work of separation less the cost of its two cuts, which is the potential's less what the bare slabs gain in DFT. Band edges are those of the unstrained bulk crystals in HSE06, plus any spin–orbit shift from r²SCAN in VASP, lined up by the atoms' potentials in each slab's middle, and followed to the interface along any field there.", "check_against_measurements": {"summary": "The valence offsets were compared with published measurements on 103 pairs, whatever face was measured, and the conduction offsets on 40, many of them derived from measured gaps. They were 0.91 and 0.93 eV off (root mean square). Half of the valence offsets were within 0.38 eV, but 19 missed by over 1 eV, and the worst by 3.9 eV. Sorted afterwards, those with a face that is said to be made neutral by a partly filled plane, or with a warning of a field, did no better than predicting no change, and those with a gap of over 6 eV were about 1.2 eV off. The work and the dipole are unchecked. About a fifth of the library was added after this comparison: most of its magnets, ordered alloys and semimetals, every crystal of over 24 atoms, and those with Pr, Nd or a noble gas.", "properties": {"valence offset": {"bar": "missed, with a mean error in a change of 0.92 eV, against a bar of 0.35 and 1.76 for predicting no change", "least_change_taken_as_resolved": "0.95 eV"}, "conduction offset": {"bar": "missed, with a mean error in a change of 0.70 eV, against a bar of 0.35 and 1.42 for predicting no change", "least_change_taken_as_resolved": "0.95 eV"}}}, "warnings": ["HfZrO₄ is a small ordered cell, which stands for a crystal whose mixed atoms are usually disordered. Its gap and band edges may differ from a random one's by a few tenths of an eV.", "Only those faces of La₂Si₂O₇ that have small cells were tried, so it may have one of lower energy.", "Nothing tests how far the two crystals would react in time, or whether this interface could be grown. Other faces, endings or oxygen contents can give very different values."], "caution": "Some of these results are doubtful; see the notes after them.", "substrate": {"formula": "HfZrO4", "space_group": "P-1", "lattice_lengths_A": [5.118, 5.194, 5.295], "face": "(001)", "cells_in_the_ending": 1, "outer_planes_before_relaxing": "O, HfO at 0.8 Å, ZrO at 1.5 Å, O₂ at 2.5 Å (the cut goes through a plane of O₂, and leaves it partly filled, with O)", "on_the_relaxed_bare_face": "each element's outermost atom lies at a depth of 0.0 Å for O, 0.9 Å for Hf and 1.1 Å for Zr", "hse06_gap_eV": 5.37, "r2scan_rvv10_gap_without_spin_orbit_coupling_eV": 4.29, "spin_orbit_coupling_included": true, "bare_ionisation_energy_eV": 8.36, "bare_electron_affinity_eV": 2.99}, "film": {"formula": "La2Si2O7", "space_group": "P2_1/c", "lattice_lengths_A": [5.424, 8.746, 14.177], "face": "(011)", "cells_in_the_ending": 1, "outer_planes_before_relaxing": "La, La at 0.4 Å, O₂ at 0.9 Å, O₃ at 1.4 Å (the cut goes through a plane of La₂O, and leaves it partly filled, with La)", "on_the_relaxed_bare_face": "each element's outermost atom lies at a depth of 0.0 Å for La, 0.0 Å for O and 1.0 Å for Si", "note": "The lattice lengths are the unstrained crystal's, and the bare levels the strained film's.", "hse06_gap_eV": 6.95, "r2scan_rvv10_gap_without_spin_orbit_coupling_eV": 5.57, "spin_orbit_coupling_included": true, "bare_ionisation_energy_eV": 5.24, "bare_electron_affinity_eV": -1.71}, "fit": "1 cell of La₂Si₂O₇(011) on 3 of HfZrO₄(001), with [100] along [010], in 79.7 Å² and 276 atoms; the film is strained by −2.7% and −4.3% in the plane and +3.1% along its normal", "values": {"valence_offset_eV": 0.69, "conduction_offset_eV": 2.27, "work_of_separation_J_per_m2": 1.2, "shortest_distance_across_A": 2.19, "interface_dipole_eV": -2.43, "alignment": "staggered (type II), with the lower conduction edge in HfZrO₄ and the higher valence edge in La₂Si₂O₇"}, "standard_errors": {"work_of_separation_J_per_m2": 0.03, "valence_offset_eV": 0.34, "conduction_offset_eV": 0.34, "interface_dipole_eV": 0.37, "shortest_distance_across_A": 0.07}, "definitions": {"valence_offset_eV": "The film's valence edge less the substrate's.", "conduction_offset_eV": "The film's conduction edge less the substrate's.", "work_of_separation_J_per_m2": "The energy to part the interface into two relaxed slabs, with the film still strained.", "shortest_distance_across_A": "The shortest distance between an atom of the substrate and one of the film.", "interface_dipole_eV": "How far joining raises the film's levels against the substrate's, from where a common vacuum level puts them.", "standard_errors": "Rough allowances for tied endings, a field in a slab, charge in r²SCAN's bands or a semimetal's gap on the k-mesh. They aren't statistical, and leave out the method's own error."}, "search": ["the learned potential PET-MAD, with D3's dispersion, relaxed 32 placings of 2 pairs of endings, and has a work of separation of 1.31 J/m² for this one", "HfZrO₄ ends, before relaxing and in one cell of its face, in O, HfO at 0.8 Å, ZrO at 1.5 Å, O₂ at 2.5 Å (the cut goes through a plane of O₂, and leaves it partly filled, with O)", "La₂Si₂O₇ ends, before relaxing and in one cell of its face, in La, La at 0.4 Å, O₂ at 0.9 Å, O₃ at 1.4 Å (the cut goes through a plane of La₂O, and leaves it partly filled, with La)", "HfZrO₄'s indices are on its ordered cell's axes, and its (001) is the (001) face of its parent baddeleyite"], "other_endings": ["in the same DFT with HfZrO₄ ending in O, ZrO at 0.8 Å, HfO at 1.6 Å, O₂ at 2.5 Å (the cut goes through a plane of O₂, and leaves it partly filled, with O), which ranks 0.00 J/m² behind: valence offset +1.37 eV, conduction offset +2.95 eV, dipole −1.69 eV and work of separation 1.14 J/m², with a bare ionisation energy of 8.30 eV for HfZrO₄ and O–Zr nearest across (its joined cell's furthest atom, of O, moved 1.72 Å; less sure, for states deep in a bare slab's gap and a rearranged joined cell)", "another pair of endings ties with the first, in this ranking or in the potential's alone, so its values could have come first"], "bonding": "shortest distance across 2.19 Å (O–Hf, the film's atom first); contacts within 1.17 times their covalent radii and 0.7 Å of both atoms' shortest: O–Hf 3.8 per nm² at 2.19–2.25 Å, La–O 7.5 per nm² at 2.36–3.01 Å, O–Zr 1.3 per nm² at 2.54 Å", "structure": {"cell_A": [[0.012, 5.194, 0.0], [-15.355, 0.0, 0.0], [0.0, 0.0, 57.6]], "symbols": "O O Hf Zr O O O O Zr Hf O O O O Hf Zr O O O O Zr Hf O O O O Hf Zr O O O O Zr Hf O O O O Hf Zr O O O O Zr Hf O O O O Hf Zr O O O O Zr Hf O O O O Hf Zr O O O O Zr Hf O O O O Hf Zr O O O O Zr Hf O O O O Hf Zr O O O O Zr Hf O O O O Hf Zr O O O O Zr Hf O O O O Hf Zr O O O O Zr Hf O O O O Hf Zr O O O O Zr Hf O O O O Hf Zr O O O O Zr Hf O O La La O O O O O La O Si O O Si O Si Si O O O La O O O O La O O O Si Si O Si O O Si O La O O O O O La La La La O O O O O La O Si O O Si O Si Si O O O La O O O O La O O O Si Si O Si O O Si O La O O O O O La La La La O O O O O La O Si O O Si O Si Si O O O La O O O O La O O O Si Si O Si O O Si O La O O O O O La La", "substrate_atoms": 144, "positions_from_the_learned_potential_A": [[-7.0, 4.13, 7.0], [-9.77, 1.61, 7.32], [-8.23, 2.87, 7.93], [-5.86, 0.22, 8.13], [-9.47, 4.18, 8.67], [-7.43, 1.34, 9.06], [-7.08, 3.84, 9.58], [-5.13, 0.97, 10.1], [-8.56, 5.0, 10.49], [-6.31, 2.41, 10.88], [-9.76, 3.55, 11.24], [-7.88, 1.33, 11.83], [-7.42, 3.97, 12.14], [-5.57, 1.77, 12.82], [-8.96, 2.84, 13.09], [-6.75, 0.25, 13.52], [-10.13, 4.36, 13.8], [-8.33, 1.38, 14.51], [-7.82, 3.87, 14.72], [-6.02, 0.89, 15.44], [-9.4, 5.0, 15.71], [-7.19, 2.41, 16.14], [-5.46, 3.48, 16.42], [-8.75, 1.3, 17.12], [-8.26, 3.94, 17.34], [-6.43, 1.76, 18.04], [-9.82, 2.83, 18.32], [-7.61, 0.24, 18.74], [-5.87, 4.34, 19.02], [-9.19, 1.37, 19.73], [-8.68, 3.86, 19.95], [-6.88, 0.88, 20.66], [-5.14, 4.99, 20.94], [-8.05, 2.4, 21.36], [-6.32, 3.47, 21.64], [-9.61, 1.3, 22.36], [-9.14, 3.95, 22.63], [-7.29, 1.76, 23.25], [-5.6, 2.84, 23.51], [-8.53, 0.29, 23.98], [-6.74, 4.4, 24.24], [-9.98, 1.46, 24.96], [-9.52, 3.98, 25.34], [-7.62, 1.12, 25.87], [-6.0, 5.15, 26.06], [-8.92, 2.49, 26.66], [-6.94, 3.64, 26.94], [-4.85, 1.27, 27.36], [-1.88, 4.13, 7.0], [-4.65, 1.61, 7.32], [-3.11, 2.87, 7.93], [-0.74, 0.22, 8.13], [-4.35, 4.18, 8.67], [-2.31, 1.34, 9.06], [-1.96, 3.84, 9.58], [-0.01, 0.97, 10.1], [-3.44, 5.0, 10.49], [-1.19, 2.41, 10.88], [-4.64, 3.55, 11.24], [-2.76, 1.33, 11.83], [-2.3, 3.97, 12.14], [-0.45, 1.77, 12.82], [-3.84, 2.84, 13.09], [-1.63, 0.25, 13.52], [-5.01, 4.36, 13.8], [-3.21, 1.38, 14.51], [-2.7, 3.87, 14.72], [-0.9, 0.89, 15.44], [-4.28, 5.0, 15.71], [-2.07, 2.41, 16.14], [-0.34, 3.48, 16.42], [-3.63, 1.3, 17.12], [-3.14, 3.94, 17.34], [-1.31, 1.76, 18.04], [-4.7, 2.83, 18.32], [-2.49, 0.24, 18.74], [-0.75, 4.34, 19.02], [-4.07, 1.37, 19.73], [-3.56, 3.86, 19.95], [-1.76, 0.88, 20.66], [-0.02, 4.99, 20.94], [-2.93, 2.4, 21.36], [-1.21, 3.47, 21.64], [-4.48, 1.26, 22.3], [-3.99, 3.89, 22.58], [-2.13, 1.64, 23.19], [-0.44, 2.7, 23.57], [-3.27, 0.15, 23.9], [-1.64, 4.08, 24.43], [-4.8, 1.37, 24.78], [-4.43, 3.91, 25.23], [-2.47, 0.89, 25.77], [-0.82, 4.99, 26.3], [-3.59, 2.39, 26.29], [-2.16, 3.48, 27.16], [-0.01, 1.34, 27.26], [-12.12, 4.13, 7.0], [-14.89, 1.61, 7.32], [-13.35, 2.87, 7.93], [-10.98, 0.22, 8.13], [-14.59, 4.18, 8.67], [-12.55, 1.34, 9.06], [-12.2, 3.84, 9.58], [-10.24, 0.97, 10.1], [-13.68, 5.0, 10.49], [-11.42, 2.41, 10.88], [-14.88, 3.55, 11.24], [-13.0, 1.33, 11.83], [-12.54, 3.97, 12.14], [-10.69, 1.77, 12.82], [-14.08, 2.84, 13.09], [-11.87, 0.25, 13.52], [-15.25, 4.36, 13.8], [-13.45, 1.38, 14.51], [-12.94, 3.87, 14.72], [-11.14, 0.89, 15.44], [-14.52, 5.0, 15.71], [-12.31, 2.41, 16.14], [-10.58, 3.48, 16.42], [-13.87, 1.3, 17.12], [-13.38, 3.94, 17.34], [-11.55, 1.76, 18.04], [-14.94, 2.83, 18.32], [-12.73, 0.24, 18.74], [-10.99, 4.34, 19.02], [-14.31, 1.37, 19.73], [-13.8, 3.86, 19.95], [-12.0, 0.88, 20.66], [-10.26, 4.99, 20.94], [-13.17, 2.4, 21.36], [-11.44, 3.47, 21.64], [-14.68, 1.27, 22.29], [-14.24, 3.9, 22.73], [-12.37, 1.71, 23.27], [-10.72, 2.87, 23.61], [-13.55, 0.26, 24.03], [-11.89, 4.28, 24.51], [-15.26, 1.08, 24.73], [-14.6, 3.74, 25.74], [-12.8, 1.08, 25.98], [-11.11, 5.1, 26.41], [-13.68, 2.5, 27.06], [-12.16, 3.79, 27.46], [-10.52, 1.53, 27.47], [-14.65, 4.93, 50.6], [-4.95, 4.9, 50.39], [-13.0, 1.22, 50.31], [-12.73, 3.82, 50.06], [-5.37, 2.52, 50.13], [-6.83, 5.13, 49.51], [-0.37, 3.09, 49.89], [-10.74, 5.08, 49.22], [-3.58, 1.02, 49.03], [-12.75, 2.42, 49.25], [-0.33, 0.68, 48.84], [-3.49, 3.71, 48.97], [-4.4, 2.39, 48.84], [-8.91, 3.76, 48.53], [-0.13, 2.27, 48.5], [-7.87, 4.98, 48.3], [-11.32, 2.17, 48.57], [-8.89, 1.05, 48.18], [-13.91, 2.49, 48.1], [-2.17, 4.97, 47.52], [-5.02, 2.39, 47.29], [-1.06, 2.69, 47.27], [-11.13, 4.71, 47.05], [-7.01, 4.83, 46.91], [-9.9, 2.44, 46.59], [-13.46, 5.17, 45.98], [-3.17, 1.12, 45.82], [-0.73, 0.09, 45.61], [-4.21, 2.35, 45.88], [-11.88, 4.97, 45.65], [-3.3, 3.68, 45.62], [-7.56, 4.96, 45.41], [-8.64, 3.8, 45.05], [-11.28, 1.07, 44.9], [-14.64, 5.13, 44.91], [-8.33, 1.15, 45.02], [-1.21, 2.45, 44.85], [-11.6, 3.73, 44.67], [-5.04, 2.13, 44.51], [-6.38, 4.72, 44.36], [-14.72, 3.8, 43.99], [-14.56, 1.12, 43.79], [-4.11, 5.04, 43.68], [-6.99, 2.47, 43.43], [-9.85, 5.03, 43.23], [-12.73, 2.46, 42.98], [-2.29, 1.2, 42.88], [-2.13, 3.71, 42.67], [-10.47, 2.79, 42.3], [-11.82, 0.19, 42.16], [-5.24, 3.78, 42.0], [-0.27, 5.06, 41.83], [-8.54, 1.16, 41.64], [-2.2, 2.38, 41.75], [-5.58, 1.24, 41.76], [-8.2, 3.7, 41.62], [-9.28, 2.54, 41.25], [-13.61, 3.83, 41.11], [-4.98, 2.54, 41.0], [-12.67, 5.12, 40.83], [-0.83, 2.14, 40.96], [-13.65, 1.2, 40.75], [-3.4, 2.35, 40.68], [-6.83, 5.07, 40.14], [-9.76, 2.61, 39.7], [-5.78, 2.84, 39.64], [-0.43, 4.7, 39.53], [-11.8, 4.93, 39.46], [-14.73, 2.47, 39.02], [-2.8, 5.17, 38.49], [-7.92, 1.13, 38.42], [-5.39, 0.2, 38.2], [-8.89, 2.41, 38.34], [-1.23, 4.99, 38.16], [-7.95, 3.7, 38.05], [-12.28, 4.99, 37.92], [-13.36, 3.83, 37.54], [-0.64, 1.1, 37.4], [-4.0, 5.16, 37.41], [-13.04, 1.18, 37.52], [-5.93, 2.48, 37.34], [-0.96, 3.75, 37.17], [-9.75, 2.16, 37.0], [-11.09, 4.75, 36.85], [-4.08, 3.83, 36.48], [-3.92, 1.15, 36.29], [-8.83, 5.07, 36.18], [-11.71, 2.49, 35.93], [-14.57, 5.06, 35.73], [-2.09, 2.49, 35.48], [-7.01, 1.22, 35.37], [-6.85, 3.74, 35.17], [-15.18, 2.82, 34.8], [-1.18, 0.22, 34.66], [-9.96, 3.8, 34.49], [-4.99, 5.09, 34.32], [-13.25, 1.19, 34.14], [-6.88, 2.41, 34.28], [-10.27, 1.29, 34.22], [-12.93, 3.74, 34.04], [-14.01, 2.57, 33.68], [-2.88, 3.84, 33.54], [-9.64, 2.59, 33.48], [-1.99, 5.18, 33.31], [-5.4, 2.19, 33.73], [-3.09, 1.16, 33.36], [-8.05, 2.34, 33.19], [-11.55, 5.14, 32.51], [-14.48, 2.61, 32.09], [-10.32, 2.91, 32.07], [-5.97, 4.41, 32.32], [-1.1, 0.07, 31.97], [-4.12, 2.55, 31.75], [-7.58, 4.48, 30.0], [-12.47, 1.4, 30.88], [-10.02, 0.27, 30.25], [-13.48, 2.63, 30.76], [-6.19, 4.94, 30.83], [-12.54, 3.93, 30.77], [-1.84, 5.03, 30.51], [-2.44, 3.56, 30.63], [-6.07, 1.34, 30.8], [-8.84, 0.03, 29.2], [-2.88, 1.04, 30.27], [-10.72, 2.65, 29.78], [-5.09, 4.16, 29.93], [-14.14, 2.56, 29.23], [-0.8, 5.01, 29.27], [-9.38, 4.14, 28.06], [-8.28, 1.45, 28.59], [-1.16, 2.36, 29.11], [-6.19, 2.5, 28.85]], "relaxed_positions_A": [[-7.0, 4.13, 7.0], [-9.77, 1.61, 7.32], [-8.23, 2.87, 7.93], [-5.86, 0.22, 8.13], [-9.47, 4.18, 8.67], [-7.43, 1.34, 9.06], [-7.08, 3.84, 9.58], [-5.13, 0.97, 10.1], [-8.56, 5.0, 10.49], [-6.31, 2.41, 10.88], [-9.76, 3.55, 11.24], [-7.88, 1.33, 11.83], [-7.42, 3.97, 12.14], [-5.57, 1.77, 12.82], [-8.96, 2.84, 13.09], [-6.75, 0.25, 13.52], [-10.13, 4.36, 13.8], [-8.33, 1.38, 14.51], [-7.82, 3.87, 14.72], [-6.02, 0.89, 15.44], [-9.4, 5.0, 15.71], [-7.19, 2.41, 16.14], [-5.46, 3.48, 16.42], [-8.75, 1.3, 17.12], [-8.26, 3.94, 17.34], [-6.43, 1.76, 18.04], [-9.82, 2.83, 18.32], [-7.61, 0.24, 18.74], [-5.87, 4.34, 19.02], [-9.19, 1.37, 19.73], [-8.68, 3.86, 19.95], [-6.88, 0.88, 20.66], [-5.14, 4.99, 20.94], [-8.05, 2.4, 21.36], [-6.32, 3.47, 21.64], [-9.61, 1.29, 22.34], [-9.14, 3.95, 22.61], [-7.3, 1.76, 23.24], [-5.61, 2.84, 23.52], [-8.53, 0.29, 23.98], [-6.73, 4.41, 24.21], [-9.99, 1.46, 24.94], [-9.52, 3.98, 25.31], [-7.63, 1.12, 25.84], [-6.01, 5.16, 26.06], [-8.92, 2.49, 26.66], [-6.96, 3.65, 26.9], [-4.87, 1.28, 27.33], [-1.88, 4.13, 7.0], [-4.65, 1.61, 7.32], [-3.11, 2.87, 7.93], [-0.74, 0.22, 8.13], [-4.35, 4.18, 8.67], [-2.31, 1.34, 9.06], [-1.96, 3.84, 9.58], [-0.01, 0.97, 10.1], [-3.44, 5.0, 10.49], [-1.19, 2.41, 10.88], [-4.64, 3.55, 11.24], [-2.76, 1.33, 11.83], [-2.3, 3.97, 12.14], [-0.45, 1.77, 12.82], [-3.84, 2.84, 13.09], [-1.63, 0.25, 13.52], [-5.01, 4.36, 13.8], [-3.21, 1.38, 14.51], [-2.7, 3.87, 14.72], [-0.9, 0.89, 15.44], [-4.28, 5.0, 15.71], [-2.07, 2.41, 16.14], [-0.34, 3.48, 16.42], [-3.63, 1.3, 17.12], [-3.14, 3.94, 17.34], [-1.31, 1.76, 18.04], [-4.7, 2.83, 18.32], [-2.49, 0.24, 18.74], [-0.75, 4.34, 19.02], [-4.07, 1.37, 19.73], [-3.56, 3.86, 19.95], [-1.76, 0.88, 20.66], [-0.02, 4.99, 20.94], [-2.93, 2.4, 21.36], [-1.21, 3.47, 21.64], [-4.48, 1.26, 22.29], [-3.99, 3.89, 22.57], [-2.13, 1.64, 23.19], [-0.44, 2.69, 23.58], [-3.27, 0.15, 23.91], [-1.65, 4.08, 24.43], [-4.8, 1.38, 24.76], [-4.44, 3.92, 25.22], [-2.48, 0.88, 25.78], [-0.83, 4.98, 26.33], [-3.59, 2.39, 26.28], [-2.17, 3.46, 27.16], [-0.03, 1.37, 27.23], [-12.12, 4.13, 7.0], [-14.89, 1.61, 7.32], [-13.35, 2.87, 7.93], [-10.98, 0.22, 8.13], [-14.59, 4.18, 8.67], [-12.55, 1.34, 9.06], [-12.2, 3.84, 9.58], [-10.24, 0.97, 10.1], [-13.68, 5.0, 10.49], [-11.42, 2.41, 10.88], [-14.88, 3.55, 11.24], [-13.0, 1.33, 11.83], [-12.54, 3.97, 12.14], [-10.69, 1.77, 12.82], [-14.08, 2.84, 13.09], [-11.87, 0.25, 13.52], [-15.25, 4.36, 13.8], [-13.45, 1.38, 14.51], [-12.94, 3.87, 14.72], [-11.14, 0.89, 15.44], [-14.52, 5.0, 15.71], [-12.31, 2.41, 16.14], [-10.58, 3.48, 16.42], [-13.87, 1.3, 17.12], [-13.38, 3.94, 17.34], [-11.55, 1.76, 18.04], [-14.94, 2.83, 18.32], [-12.73, 0.24, 18.74], [-10.99, 4.34, 19.02], [-14.31, 1.37, 19.73], [-13.8, 3.86, 19.95], [-12.0, 0.88, 20.66], [-10.26, 4.99, 20.94], [-13.17, 2.4, 21.36], [-11.44, 3.47, 21.64], [-14.68, 1.27, 22.28], [-14.25, 3.9, 22.71], [-12.38, 1.71, 23.27], [-10.72, 2.87, 23.61], [-13.55, 0.25, 24.05], [-11.89, 4.27, 24.48], [-15.27, 1.06, 24.72], [-14.61, 3.73, 25.73], [-12.81, 1.07, 25.98], [-11.1, 5.1, 26.41], [-13.68, 2.48, 27.07], [-12.17, 3.78, 27.42], [-10.53, 1.53, 27.45], [-14.65, 4.92, 50.6], [-4.95, 4.89, 50.39], [-12.99, 1.22, 50.31], [-12.72, 3.82, 50.06], [-5.36, 2.51, 50.13], [-6.83, 5.12, 49.51], [-0.36, 3.09, 49.89], [-10.74, 5.07, 49.22], [-3.57, 1.01, 49.03], [-12.75, 2.41, 49.25], [-0.32, 0.67, 48.84], [-3.48, 3.7, 48.97], [-4.39, 2.38, 48.84], [-8.91, 3.76, 48.53], [-0.12, 2.26, 48.5], [-7.87, 4.97, 48.3], [-11.32, 2.17, 48.57], [-8.88, 1.04, 48.18], [-13.91, 2.48, 48.1], [-2.16, 4.97, 47.52], [-5.01, 2.38, 47.29], [-1.06, 2.69, 47.27], [-11.12, 4.7, 47.05], [-7.0, 4.82, 46.92], [-9.89, 2.43, 46.59], [-13.45, 5.16, 45.98], [-3.16, 1.12, 45.82], [-0.72, 0.08, 45.61], [-4.21, 2.35, 45.88], [-11.87, 4.97, 45.65], [-3.29, 3.67, 45.62], [-7.55, 4.96, 45.41], [-8.64, 3.8, 45.05], [-11.28, 1.07, 44.9], [-14.64, 5.12, 44.91], [-8.32, 1.14, 45.02], [-1.21, 2.44, 44.85], [-11.59, 3.72, 44.67], [-5.03, 2.13, 44.51], [-6.37, 4.72, 44.36], [-14.71, 3.79, 43.99], [-14.56, 1.12, 43.8], [-4.11, 5.04, 43.68], [-6.99, 2.46, 43.43], [-9.84, 5.03, 43.23], [-12.73, 2.46, 42.98], [-2.29, 1.19, 42.88], [-2.13, 3.71, 42.67], [-10.46, 2.79, 42.3], [-11.82, 0.18, 42.16], [-5.23, 3.77, 42.0], [-0.27, 5.06, 41.83], [-8.53, 1.16, 41.65], [-2.2, 2.37, 41.75], [-5.58, 1.23, 41.76], [-8.19, 3.7, 41.62], [-9.28, 2.54, 41.25], [-13.6, 3.83, 41.11], [-4.97, 2.53, 41.0], [-12.66, 5.12, 40.83], [-0.83, 2.14, 40.96], [-13.65, 1.2, 40.75], [-3.4, 2.34, 40.68], [-6.83, 5.06, 40.14], [-9.76, 2.6, 39.7], [-5.77, 2.83, 39.64], [-0.43, 4.7, 39.53], [-11.79, 4.92, 39.46], [-14.72, 2.46, 39.02], [-2.8, 5.17, 38.49], [-7.92, 1.13, 38.42], [-5.38, 0.19, 38.2], [-8.89, 2.4, 38.34], [-1.22, 4.99, 38.16], [-7.94, 3.69, 38.05], [-12.27, 4.99, 37.92], [-13.35, 3.82, 37.55], [-0.64, 1.09, 37.4], [-4.0, 5.15, 37.41], [-13.04, 1.17, 37.52], [-5.92, 2.47, 37.34], [-0.95, 3.75, 37.17], [-9.75, 2.15, 37.01], [-11.09, 4.74, 36.85], [-4.07, 3.82, 36.48], [-3.92, 1.15, 36.29], [-8.82, 5.07, 36.18], [-11.7, 2.49, 35.93], [-14.56, 5.06, 35.73], [-2.09, 2.48, 35.48], [-7.0, 1.22, 35.37], [-6.84, 3.73, 35.17], [-15.18, 2.82, 34.8], [-1.18, 0.21, 34.66], [-9.95, 3.8, 34.49], [-4.98, 5.08, 34.32], [-13.25, 1.18, 34.14], [-6.87, 2.41, 34.28], [-10.27, 1.28, 34.2], [-12.93, 3.73, 34.02], [-14.01, 2.55, 33.68], [-2.88, 3.83, 33.51], [-9.62, 2.59, 33.48], [-1.98, 5.17, 33.3], [-5.39, 2.18, 33.71], [-3.09, 1.15, 33.33], [-8.04, 2.34, 33.18], [-11.55, 5.13, 32.57], [-14.49, 2.59, 32.08], [-10.3, 2.94, 32.06], [-5.93, 4.4, 32.27], [-1.09, 0.05, 31.95], [-4.12, 2.54, 31.75], [-7.59, 4.48, 29.98], [-12.45, 1.39, 30.88], [-10.02, 0.28, 30.22], [-13.47, 2.62, 30.77], [-6.17, 4.95, 30.8], [-12.54, 3.92, 30.75], [-1.82, 5.02, 30.48], [-2.45, 3.57, 30.59], [-6.08, 1.35, 30.77], [-8.84, 0.03, 29.17], [-2.85, 1.05, 30.24], [-10.71, 2.66, 29.81], [-5.09, 4.18, 29.86], [-14.12, 2.54, 29.22], [-0.79, 4.98, 29.23], [-9.38, 4.15, 28.02], [-8.27, 1.44, 28.54], [-1.14, 2.35, 29.13], [-6.2, 2.52, 28.85]], "largest_force_eV_per_A": 0.046}, "notes_on_the_results": {"warnings": ["HfZrO₄'s bare levels, and so the dipole, are those of its partly filled plane, and may be far from a real surface's. So may the line-up, where the crystals hardly bond.", "Alone, the slab of La₂Si₂O₇ has states deep in its gap, as a face that isn't fully reconstructed does. Its bare levels, the dipole and the work may therefore be far from a real surface's, and so may the line-up where the crystals hardly bond.", "The joined cell has rearranged, moving an atom of O in La₂Si₂O₇ by 1.2 Å, and another search could end elsewhere."]}, "run_times": ["structure search with the learned potential PET-MAD and D3 (276 atoms): 794 s on 16 vCPUs (Intel Xeon).", "r²SCAN+rVV10 potentials and edges of a bulk crystal in our DFT code, 2 runs (12 to 44 atoms): 6 to 11 s each on 16 vCPUs (AMD EPYC).", "HSE06 band edges of a bulk crystal in our DFT code (12 atoms): 9 s on 16 vCPUs (AMD EPYC).", "HSE06 band edges of a bulk crystal in our DFT code (44 atoms): 19 s on 60 vCPUs (AMD EPYC).", "r²SCAN+rVV10 relaxation of a slab in our DFT code, 5 runs (132 to 276 atoms): 235 to 2,756 s each on 16 vCPUs (AMD EPYC, Intel Xeon).", "r²SCAN+rVV10 single point of a slab in our DFT code, 5 runs (132 to 276 atoms): 92 to 400 s each on 16 vCPUs (AMD EPYC)."]}